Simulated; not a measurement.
{"formula": "RaZr2F10", "space_group": "C2/c", "property": "orbital make-up of the electronic states", "method": {"name": "r²SCAN, with Löwdin's projections of the states", "program": "our DFT code", "known_error": "In our tests on 61 crystals, our DFT code and VASP agreed within 0.05 eV on a centre and 1 point on a share nine times in ten, but another choice of orbitals often changes a share by 10 to 60% of itself, and typically moves a centre by 0.1 eV, or by 0.3 for an early metal's d and 0.7 for a metal's p."}, "notes": ["Our DFT code projects the states on free atoms' orbitals, made orthogonal by Löwdin's method, and our own script averages over energy, so counts and shares are approximate.", "A shell's centre is the mean energy of the middle 80% of its filled states, over all its element's atoms, and its marks are the means around their 10% and 90% points. Its count includes its share of the bonds, so a formally empty shell has one too.", "What a shell has below the lowest energy that is counted, as in the 2s bands of N, O and F, is left out, so its count can be short.", "Energies are from the valence-band top, and states are counted down to −12 eV. A shell may have gaps between its marks, so its centre is a mean and needn't be a level. Weight in a distant band can pull a mark far out, and the centre too.", "The shares of the highest filled and the lowest empty state are means over any states that are degenerate with them. Those within 0.3 eV can differ, since a flatter band nearby can outweigh that state.", "The rest of the states lies in shells that aren't named, such as most elements' outer s, or in no orbital, as between the atoms. Most metals' empty p shells aren't projected on, so their neighbours' counts and shares take in part of that weight.", "The empty d shell of Ra is projected on for the shares, and not for the counts.", "The d shell of Ra is wide enough to take in part of the neighbours' states, so its weight in the filled states can be too high.", "The values leave out spin–orbit coupling.", "The remaining notes are on the crystal's structure and ground state.", "Nearly all the compounds of Ra from which the hull is built are copies of like elements' compounds, so a missing competing phase is likelier than usual.", "The gap of a halide in r²SCAN is typically 25 to 35% too narrow, by our tests."], "values": {"filled_shells": {"Zr 4d": {"electrons_per_atom": 1.5, "centre_eV": -2.64, "lower_mark_eV": -3.6, "upper_mark_eV": -1.4}, "F 2p": {"electrons_per_atom": 5.6, "centre_eV": -1.48, "lower_mark_eV": -3.2, "upper_mark_eV": -0.3}}, "shares_within_0.3_eV_of_the_valence_band_top_percent": {"F 2p": 98, "the rest": 1}, "shares_within_0.3_eV_of_the_conduction_band_bottom_percent": {"Zr 4d": 86, "F 2p": 11, "Ra 6d": 1, "the rest": 2}, "shares_of_the_highest_filled_state_percent": {"F 2p": 97, "the rest": 3}, "shares_of_the_lowest_empty_state_percent": {"Zr 4d": 87, "F 2p": 9, "Ra 6d": 2, "the rest": 1}}, "structure": {"cell": {"a": 6.195, "b": 15.764, "c": 8.794, "beta": 106.79}, "sites": [["Ra", "4e", 0, 0.0708, 0.25], ["Zr", "8f", 0.1884, 0.3428, 0.1014], ["F", "4e", 0, 0.2951, 0.25], ["F", "4e", 0, 0.7982, 0.25], ["F", "8f", 0.1036, 0.358, 0.5606], ["F", "8f", 0.1543, 0.2063, 0.0704], ["F", "8f", 0.1972, 0.0565, 0.9935], ["F", "8f", 0.2602, 0.0717, 0.7266]], "relaxed_in": "r²SCAN", "starting_structure": "a guess, made by putting other elements into another crystal's structure, with its cell estimated from like compounds, by learned potentials and a fit to DFT's volumes"}, "ground_state": {"method": "r²SCAN", "program": "our DFT code", "energy_above_hull_meV_per_atom": 12, "magnetic_order": "none"}, "run_times": {"this_property": ["Our DFT code, r²SCAN single point with density of states, 2 runs (26 atoms, 75 k-points, 700-point k-mesh for the density of states): 56 to 62 s each on 16 vCPUs (AMD EPYC).", "Of these, the runs added for the analysis of the shells (methods run: r²SCAN) used 15 vCPU-minutes.", "Of these, the runs added for the analysis of the band edges (methods run: r²SCAN) used 17 vCPU-minutes.", "A calculation may also rest on runs that weren't added for it."]}}